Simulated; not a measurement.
{"formula": "HfTiB3", "space_group": "Cmcm", "property": "plasma frequency and Fermi velocity", "method": {"name": "r²SCAN", "program": "Our DFT code and BoltzTraP2 26.3.1", "known_error": "In our tests on 28 metals, its plasma frequencies missed the measured ones by 13% in the median and were mostly too high, most of all in the magnets Fe and FeSn, at 1.7 and 2.6 times the measured."}, "notes": ["BoltzTraP2 interpolated the bands from 872 irreducible k-points. The sums over the Fermi surface are at 300 K, without spin–orbit coupling. The plasma frequency is Drude's, unscreened. All electrons are taken to have one mean free path λ, which isn't calculated. Correlations that make electrons heavier are left out."], "values": {"plasma_frequency_eV": 4.14, "rms_fermi_velocity_1e5_m_per_s": 5.32, "resistivity_times_mean_free_path_1e-16_ohm_m2": 15.7, "lowest_plasma_frequency_eV": 3.58, "highest_plasma_frequency_eV": 4.9, "resistivity_times_mean_free_path_along_best_axis_1e-16_ohm_m2": 10.7, "resistivity_times_mean_free_path_along_worst_axis_1e-16_ohm_m2": 22.3}, "structure": {"cell": {"a": 3.39, "b": 19.376, "c": 3.105}, "sites": [["Hf", "4c", 0, 0.0709, 0.25], ["Ti", "4c", 0, 0.7946, 0.25], ["B", "4c", 0, 0.3811, 0.25], ["B", "4c", 0, 0.4766, 0.25], ["B", "4c", 0, 0.6673, 0.25]], "relaxed_in": "r²SCAN", "starting_structure": "a guess, made by putting other elements into another crystal's structure, and relaxing or resizing it with learned potentials"}, "ground_state": {"method": "r²SCAN", "program": "our DFT code", "energy_above_hull_meV_per_atom": 7, "magnetic_order": "none"}, "repeats": [{"of": "a sum over the Fermi surface", "report": ["Fermi surface at 300 K, on the structure that our DFT code relaxed, by BoltzTraP2 on VASP's bands in r²SCAN without spin–orbit coupling.", "The plasma frequency is 4.90 eV along c, 3.83 along b and 3.58 along a, with a root mean square of 4.14. The root-mean-square velocity is 5.32 × 10⁵ m/s. On its own k-mesh and at 300 K, this sum has 0.24 states per eV and atom at the Fermi level.", "With one mean free path for all electrons, the resistivity times that path is 10.7 × 10⁻¹⁶ Ω m² along c, 18.7 along b and 22.4 along a, with a harmonic mean of 15.7.", "Each run chooses its own uniform k-mesh, which here has 5,400 points, so part of any difference from another run may be the mesh's."], "run_times": {"this_calculation": ["BoltzTraP2, band interpolation and Boltzmann transport, 3 runs (10 atoms): from 5 s (5 bands, 144 irreducible k-points) to 8 s (4 bands, 872 irreducible k-points) on 4 vCPUs (AMD EPYC), summing to 19 s."]}}], "notes_on_the_results": {"notes": ["The plasma frequency is 4.90 eV along c, 3.83 along b and 3.58 along a, with a root mean square of 4.14. On their own k-mesh, these sums have 0.24 states per eV and atom at the Fermi level.", "The resistivity times λ is 10.7 × 10⁻¹⁶ Ω m² along c, 18.7 along b and 22.3 along a, with a harmonic mean of 15.7."]}, "run_times": {"this_property": ["Our DFT code, r²SCAN single point with band energies, 5 runs (10 atoms, 440 k-points): from 8 s (bands at 144 k-points) to 14 s (bands at 872 k-points) on 16 vCPUs (AMD EPYC), summing to 54 s.", "BoltzTraP2, band interpolation and Boltzmann transport, 3 runs (10 atoms): from 6 s (5 bands, 144 irreducible k-points) to 7 s (5 bands, 371 irreducible k-points) on 4 vCPUs (AMD EPYC), summing to 19 s.", "Together these used 16 vCPU-minutes."]}}